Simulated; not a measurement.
{"reaction": "Ru(CO)3 + NH3 → RuH(NH2)(CO)3", "what": "Oxidative addition in the gas: the metal inserts into the N–H bond of NH3.", "about": "One reaction of two uncharged molecules in the gas. The first is a precursor for atomic layer or chemical vapour deposition, a fragment of one or the product of its earlier exchanges, and the other a co-reactant, etchant, by-product or radical that it may meet. Such reactions run where doses overlap, and are only analogues of those on a surface. The reaction was listed by rule, so the same pair may react faster in another way, and its molecules may never have been made. Each is taken as a monomer, though some, such as BH3 and many of Al's, dimerise. Formulas show which atoms are joined, and no multiple bonds.", "method": {"program": "PySCF 2.15.1, in Gaussian basis sets with density fitting. Elements beyond Kr have scalar-relativistic core potentials, and lighter ones no relativity.", "search": "The learned potential OrbMol-v2 searched each molecule's shapes, conformers and spins. It sought the path from random guesses with the bonds half made, and by drawing the free molecules together, and followed each saddle down on both sides. Isomers of one complex are taken to interconvert freely.", "structures": "The lowest few forms of each molecule and the lowest path's saddles were relaxed in ωB97X-D3(BJ), in def2-TZVP with def2-SVP on C and H. So were that path's intermediates, and the reactants' complex and the deepest one where the potential binds them by over 34 kJ/mol, in one whole spin. That functional also gave the harmonic vibrations (by finite differences), the dipoles, the Mayer bond orders and the Hirshfeld charges, whose free atoms are spherical, spin-restricted Hartree–Fock ones.", "energies": "Single points on those structures in def2-TZVPD, with no counterpoise correction. ωB97M-V is the main method, and each molecule has the spin that is lowest in it. Open shells are unrestricted, and so is a singlet saddle, pair's complex or molecule with a partly filled d shell, where ωB97X-D3(BJ) finds that lower. Those states were tested for stability only in that functional, from which the others start. The d⁰ molecules of Cr, Ru and Os were tested too, unless a doubt says otherwise, but are taken as open shells only where all four functionals prefer that by 8 kJ/mol or more, since exact exchange favours it. Other singlet molecules are restricted and untested. r²SCAN has no exact exchange, and usually puts barriers too low. Spin–orbit coupling is left out, but for the levels of free O, OH and halogen atoms, which are from separate first-order PBE0 runs in our DFT code.", "CCSD(T)": "On restricted Hartree–Fock orbitals with a frozen core, in def2-TZVPP, plus MP2's change on going to def2-QZVPP. It isn't extrapolated to a complete basis. Transition metals' outer s and p shells, and the d shells of Ga to Br and In to I, are correlated in these valence bases with no counterpoise correction, which overbinds their saddles and complexes (by up to 26 kJ/mol, or 39%, in a few tests in MP2).", "thermal_terms": "Ideal gases at 1 bar, of rigid rotors with unscaled harmonic vibrations, each in one conformer. The entropy of modes under about 100 cm⁻¹ is damped by Grimme's formula. All the methods share these terms.", "rates": "Transition-state theory from the free reactants over each saddle, with Eckart's tunnelling. That is in series with their meeting, as hard spheres 5 Å across, and with the products' parting, by detailed balance with such a meeting (or for a single product, with its falling apart at kT/h). They're forward rates, in the limit of high pressure, with any complex in a steady state. An error of 10 kJ/mol changes one eightfold at 300 °C. The shared entropies' error can be tenfold too, and isn't in the spread."}, "known_errors": ["Against measurements on small molecules, ωB97M-V missed three of our five marks. Its reaction enthalpies are off by 7 kJ/mol on average (8%) in 27 cases with no transition metal, which passed, and by 20 (24%) in 14 with one, which missed. Its 16 rates of abstraction are off threefold on average, which passed. Its 12 other rates are off twentyfold, and their changes between like cases by 106%, which missed. The worst are its only two of transition metals: Ti(NMe2)4 with NH3 is ten million times too slow, for no known reason, and Fe(CO)4 with H2, which changes spin, 20,000 times too fast. Its 20 activation energies are off by 7 kJ/mol (42%), which missed. In that order CCSD(T), which lacks that Ti case, is off by 6%, 16%, elevenfold, eightfold and 21%. Four more cases have no calculated rate. Nearly all the rates are of silanes and germanes, and none is of Mo, W, Ru, Rh or Ir, nor of an exchange between centres, a silylation, an addition to an oxo or a transfer of O.", "In 47 random cases with a rate, most of them small, a separate search from other random starts gave one over ten times higher in 1 (2%), by 300,000 times, and over ten times lower in 2.", "DFT refines only the potential's lowest saddle for a stage, unless that fails. "], "molecules": {"Ru(CO)3": {"spin": "singlet", "other_spins_over_it_kJ_mol": {"triplet": {"ωB97M-V": 24.8, "PW6B95-D3(BJ)": 34.9, "PBE0-D3(BJ)": 30.8, "r²SCAN-D4": 33.9}}, "charges_e": ["Ru +0.20"], "dipole_D": 2.7, "symmetry_number": 1}, "NH3": {"spin": "singlet", "reacting_bonds": ["N–H 1.01 Å, order 1.00"], "charges_e": ["N -0.33"], "dipole_D": 1.7, "symmetry_number": 3}, "RuH(NH2)(CO)3": {"spin": "singlet", "reacting_bonds": ["Ru–N 1.96 Å, order 0.94", "Ru–H 1.57 Å, order 0.90"], "charges_e": ["Ru +0.25"], "dipole_D": 1.17, "symmetry_number": 1}}, "the_parted_bond_in_the_product": "N–H 3.07 Å, order 0.00", "reaction_enthalpy_at_298_K_kJ_mol": {"ωB97M-V": -126.9, "PW6B95-D3(BJ)": -108.6, "PBE0-D3(BJ)": -115.9, "r²SCAN-D4": -130.5, "CCSD(T)": -126.0, "range": "21.9 kJ/mol, 18% of their mean size", "signs": "agree"}, "of_which_zero_point_kJ_mol": 3.8, "reaction_entropy_at_298_K_J_mol_K": -158.4, "ωB97M-V_reaction_free_energy_at_1_bar_kJ_mol": {"100 °C": -67.7, "200 °C": -51.8, "300 °C": -36.1, "400 °C": -20.6}, "paths": [{"whole_spin": "singlet", "tries": 256, "path": "The lowest found. A lower one may exist.", "stages": [{"saddle_between": "the reactants' complex and the product, by descents in DFT", "imaginary_mode_cm-1": "1181i", "enthalpy_over_the_free_reactants_at_298_K_kJ_mol": {"ωB97M-V": -28.5, "PW6B95-D3(BJ)": -22.7, "PBE0-D3(BJ)": -31.2, "r²SCAN-D4": -45.4, "CCSD(T)": -39.6, "range": "22.7 kJ/mol, 68% of their mean size", "signs": "agree"}, "of_which_zero_point_kJ_mol": -1.1, "entropy_at_298_K_J_mol_K": -159.5, "parting": ["N–H 1.53 Å, order 0.37"], "forming": ["Ru–N 2.04 Å, order 0.57", "Ru–H 1.62 Å, order 0.63"], "charge_on_the_first_reactants_atoms_e": 0.08, "structure_Å": "Ru 0.00 0.00 0.00; C 1.20 1.43 -0.26; O 1.98 2.27 -0.37; C 0.96 -0.98 -1.38; O 1.56 -1.54 -2.17; C -0.81 1.02 1.45; O -1.24 1.63 2.31; N -0.99 -1.69 0.57; H -1.52 -1.77 1.43; H -0.77 -2.61 0.23; H 0.36 -1.17 1.06"}], "lowest_complexes_found": [{"what": "the reactants' complex", "enthalpy_over_the_free_reactants_at_298_K_kJ_mol": {"ωB97M-V": -140.7, "PW6B95-D3(BJ)": -138.9, "PBE0-D3(BJ)": -147.0, "r²SCAN-D4": -151.6, "range": "12.7 kJ/mol, 9% of their mean size", "signs": "agree"}, "entropy_at_298_K_J_mol_K": -143.1, "parting": ["N–H 1.02 Å, order 0.97"], "forming": ["Ru–N 2.20 Å, order 0.31", "Ru–H 2.70 Å, order 0.00"], "charge_on_the_first_reactants_atoms_e": -0.25}]}], "rates": {"°C": [100, 200, 300, 400], "log10_rate_constant_cm3_per_molecule_and_s": {"ωB97M-V": [-10.8, -11.4, -11.8, -12.1], "PW6B95-D3(BJ)": [-11.6, -12.1, -12.3, -12.5], "PBE0-D3(BJ)": [-10.4, -11.1, -11.6, -11.8], "r²SCAN-D4": [-9.3, -9.7, -10.3, -10.8], "CCSD(T)": [-9.5, -10.2, -10.8, -11.2], "range": [2.3, 2.4, 2.0, 1.7]}, "ωB97M-V_log10_chance_per_collision": [-1.5, -2.2, -2.7, -2.9], "ωB97M-V_limited_at_300_°C_by": "a saddle", "ωB97M-V_tunnelling_factor_at_the_highest_saddle": [1.0, 1.0, 1.0, 1.0]}, "doubts": ["A single product has to lose its energy in collisions, so at a reactor's low pressure the rate can be far lower, or the product may fall apart in another way.", "Some of these results are doubtful; see the notes after them."], "notes_on_the_results": {"doubts": ["Its highest saddle lies below the free reactants in electronic energy, where transition-state theory overstates the rate. No barrier was sought on the way into the complex before it."]}, "run_times": ["search over shapes, conformers and spins, with the learned potential OrbMol-v2, 3 runs (4 to 11 atoms): 12 to 57 s each on 4 vCPUs (AMD EPYC).", "ωB97X-D3(BJ) relaxations and vibrations, and single points in four functionals, in PySCF (7 atoms): 2,495 s on 16 vCPUs (Intel Xeon).", "ωB97X-D3(BJ) relaxations and vibrations, and single points in four functionals, in PySCF (4 atoms): 16 s on 4 vCPUs (AMD EPYC).", "ωB97X-D3(BJ) relaxations and vibrations, and single points in four functionals, in PySCF (11 atoms): 1,025 s on 8 vCPUs (AMD EPYC).", "search for a reaction's path, with the learned potential OrbMol-v2, 3 runs (11 atoms): 179 to 287 s each on 16 vCPUs (AMD EPYC).", "ωB97X-D3(BJ) saddle search and vibrations, and single points in four functionals, in PySCF (11 atoms): 2,005 s on 8 vCPUs (AMD EPYC).", "ωB97X-D3(BJ) relaxation of a complex, its vibrations, and single points in four functionals, in PySCF (11 atoms): 963 s on 8 vCPUs (AMD EPYC).", "CCSD(T) in a triple-zeta basis, and MP2 in that and a quadruple-zeta one, in PySCF, 2 runs (11 atoms): 1,826 to 1,874 s each on 16 vCPUs (AMD EPYC, Intel Xeon).", "CCSD(T) in a triple-zeta basis, and MP2 in that and a quadruple-zeta one, in PySCF (7 atoms): 1,041 s on 8 vCPUs (AMD EPYC).", "CCSD(T) in a triple-zeta basis, and MP2 in that and a quadruple-zeta one, in PySCF (4 atoms): 8 s on 4 vCPUs (AMD EPYC)."]}